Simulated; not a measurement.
{"formula": "MgGa2Te4", "space_group": "I422", "property": "effective masses", "method": {"name": "r²SCAN+rVV10 without spin–orbit coupling or phonons, as the bare bands' conductivity masses, averaged over each edge's carriers at 300 K", "program": "The DFT code and BoltzTraP2 26.3.1", "known_error": "Our tests don't cover masses that fail their checks, or that are from a gap under 0.1 eV."}, "caution": "Some of these results are doubtful; see the notes after them.", "structure": {"cell": {"a": 7.878, "c": 6.623}, "sites": [["Mg", "2a", 0, 0, 0], ["Ga", "4c", 0, 0.5, 0], ["Te", "8j", 0.1835, 0.6835, 0.25]], "relaxed_in": "r²SCAN+rVV10", "starting_structure": "a guess, made by putting other elements into another crystal's structure, and relaxing or resizing it with learned potentials"}, "values": {"electron_mass_mₑ": null, "hole_mass_mₑ": null}, "ground_state": {"method": "r²SCAN+rVV10", "program": "dft", "energy_above_hull_meV_per_atom": 172, "magnetic_order": "none"}, "notes_on_the_results": {"notes": ["Carrier masses, by BoltzTraP2 on the DFT code's bands in r²SCAN+rVV10 without spin–orbit coupling, whose gap is 0.10 eV. They are averaged over the carriers in all of a band edge's valleys at 300 K, with one relaxation time. Below, k is in the reciprocal axes of the conventional cell. The figures in these notes are only a guide, and aren't given as values.", "Electrons, whose edge lies at the zone-boundary point k = (1, 0, 0): 0.18 mₑ in all directions. Their density-of-states mass, with all bands and valleys, is 0.19 mₑ. At the edge's own wavevector, the next band lies 3.12 eV higher. Among the states within 0.1 eV of the edge, that vertical distance falls to about 2.88 eV.", "Holes, whose edge lies at a point near k = (0.22, 0.22, 0): 0.37 mₑ in the ab plane and 0.88 along c, with a harmonic mean of 0.46. Their density-of-states mass, with all bands and valleys, is 1.33 mₑ. At the edge's own wavevector, the next band lies 0.28 eV lower. Among the states within 0.1 eV of the edge, that vertical distance falls to about 0.05 eV.", "With a gap under 0.1 eV the masses are unsure, since a slight error in the levels could close it, or change a light mass greatly.", "The remaining notes are on the crystal's structure and ground state.", "The crystal lies 172 meV per atom above another structure of this formula, one built by analogy with a form of ZnGa₂Te₄, in space group I-4.", "In r²SCAN+rVV10, a gap as narrow as this crystal's is often half the real one, or less."]}, "run_times": {"this_property": ["r²SCAN+rVV10 single point with band energies, 2 runs (7 atoms, 5×5×5 k-mesh): 14 s (bands at 1 k-point) and 25 s (bands at 36 k-points) on 4 vCPUs (Intel Xeon).", "r²SCAN+rVV10 single point with band energies, 5 runs (7 atoms, 5×5×5 k-mesh): from 12 s (bands at 136 k-points) to 34 s (bands at 320 k-points) on 16 vCPUs (Intel Xeon), summing to 98 s.", "BoltzTraP2, band interpolation and Boltzmann transport (7 atoms, 3 bands, 644 irreducible k-points): 13 s on 4 vCPUs (Intel Xeon).", "Together these used 30 vCPU-minutes."]}}